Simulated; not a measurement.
{"title": "Ir dissolved in NbB₂", "series": ["Guests in NbB₂, between the sites", "Guests in NbB₂, on the B site", "Guests in NbB₂, on the Nb site", "Ir in conducting borides, oxides and phosphides, between the sites", "Ir in conducting borides, oxides and phosphides, on a metal's site", "Ir in conducting borides, oxides and phosphides, on a non-metal's site"], "method": "Plane-wave PAW DFT in our DFT code, in a neutral periodic cell of the ideal crystal, of fixed size, at 0 K, with no zero-point energy or spin–orbit coupling. The learned potentials PET-MAD-S 1.6 and PET-OMat-S 1.0 proposed starting structures, and give none of the values. r²SCAN relaxed them with quicker settings: a 2×2×2 k-mesh, a smearing of 0.2 eV, coarser grids, larger cores for a host's late metals, and plane waves that fade out around 390 eV. r²SCAN's energies are single points at those structures, on a 6×6×5 mesh (interpolated from a coarser one) with that cutoff at 570 eV and a search for lower electronic and magnetic states, and are extrapolated from a smearing of 0.1 eV to none. PBEsol, RPBE and optB86b-vdW gave single points on the coarse mesh, with spin only where r²SCAN has moments and with those structures stretched to each one's own lattice, and take r²SCAN's correction for the mesh.", "definitions": "A solution energy is that of putting one guest atom in the crystal, and is positive where that costs energy. The guest comes from face-centred cubic Ir. A removed host atom joins its own pure element (body-centred cubic Nb; α-rhombohedral B), so energies for different sites aren't for one equilibrium. A relaxation volume is by how much the defect would swell the crystal at a fixed shape (which the bulk modulus also assumes), from the cell's pressure. The strain energy is roughly what that swelling would take off the solution energy, and hasn't been taken off.", "known_errors": "These solution energies haven't been checked against measurements. In tests, a final mesh 1.6 times as dense moved 9 solution energies by 0.03 eV on average (0.9% of their size, and 0.06 eV at most). Cells of twice the size moved 15 solution energies by 0.05 eV on average (1.4% of their size, and 0.19 eV at most). VASP in our DFT code's place moved 9 solution energies by 0.01 eV on average (0.3% of their size, and 0.03 eV at most).", "host": {"name": "NbB₂", "structure": "AlB₂ type", "space_group": "P6/mmm (191)", "r²SCAN lattice constants, Å": [3.102, 3.102, 3.324], "r²SCAN bulk modulus, GPa": 297, "supercell": "192 sites, at least 12.41 Å from their images", "formation energy, eV per atom": {"r²SCAN": -0.75, "PBEsol": -0.79, "RPBE": -0.71, "optB86b-vdW": -0.74}, "r²SCAN mean Bader charges, e": {"Nb": 1.42, "B": -0.71}}, "sites": {"on the Nb site": {"solution energy, eV": {"against pure Nb": {"r²SCAN": 3.51, "PBEsol": 3.66, "RPBE": 3.36, "optB86b-vdW": 3.5}}, "agreement": "r²SCAN, PBEsol, RPBE and optB86b-vdW put it from 3.36 to 3.66 eV, a spread of 9% of r²SCAN's value.", "in r²SCAN": {"guest's nearest atoms' distances, Å": {"B": [2.12, 2.12, 2.3, 2.3, 2.3, 2.3, 2.7, 2.7, 2.7, 2.7], "Nb": [2.72, 2.72]}, "guest's Bader charge, e": -0.35, "guest's Bader volume, Å³": 15.2, "guest's moment, μB": 0.0, "relaxation volume, Å³": 2.3, "those distances in the perfect crystal, Å": {"B": [2.44, 2.44, 2.44, 2.44, 2.44, 2.44, 2.44, 2.44, 2.44, 2.44, 2.44, 2.44], "Nb": [3.1, 3.1, 3.1, 3.1, 3.1, 3.1]}, "guest's distance from the site, Å": 0.58, "largest move of a host atom, Å": 0.1, "strain energy of the fixed cell, eV": 0.0, "atoms around the guest (x y z from it, Å)": "B 0.00 1.24 1.72; B 0.00 1.24 -1.72; B -1.54 0.31 1.68; B 1.54 0.31 1.68; B -1.54 0.31 -1.68; B 1.54 0.31 -1.68; B -1.53 -1.48 1.66; B 1.53 -1.48 1.66; B -1.53 -1.48 -1.66; B 1.53 -1.48 -1.66; Nb 1.60 2.20 0.00; Nb -1.60 2.20 0.00; B 0.00 -2.36 1.66; B 0.00 -2.36 -1.66; Nb -3.09 -0.58 0.00; Nb 3.09 -0.58 0.00; Nb 0.00 -0.60 3.37; Nb 0.00 -0.60 -3.38; B 0.00 3.02 1.66; B 0.00 3.02 -1.67"}}, "on the B site": {"solution energy, eV": {"against pure B": {"r²SCAN": 2.06, "PBEsol": 2.47, "RPBE": 2.15, "optB86b-vdW": 2.29}}, "agreement": "r²SCAN, PBEsol, RPBE and optB86b-vdW put it from 2.06 to 2.47 eV, a spread of 20% of r²SCAN's value.", "in r²SCAN": {"guest's nearest atoms' distances, Å": {"B": [1.99, 1.99, 1.99]}, "guest's Bader charge, e": -1.64, "guest's Bader volume, Å³": 16.9, "guest's moment, μB": 0.0, "relaxation volume, Å³": 15.7, "those distances in the perfect crystal, Å": {"B": [1.79, 1.79, 1.79]}, "guest's distance from the site, Å": 0.0, "largest move of a host atom, Å": 0.2, "strain energy of the fixed cell, eV": 0.13, "atoms around the guest (x y z from it, Å)": "B 1.73 0.99 0.00; B -1.73 0.99 0.00; B 0.00 -1.99 0.00; Nb 0.00 1.88 1.81; Nb 0.00 1.88 -1.81; Nb 1.63 -0.95 -1.81; Nb 1.63 -0.95 1.81; Nb -1.63 -0.95 1.81; Nb -1.63 -0.95 -1.81; B 1.57 2.71 0.00; B -1.57 2.71 0.00; B 3.14 0.00 0.00; B -3.14 0.00 0.00; B 1.57 -2.72 0.00; B -1.57 -2.72 0.00; B 0.00 -0.01 3.34; B 0.00 -0.01 -3.34"}}, "added, as an interstitial": {"solution energy, eV": {"r²SCAN": 6.3, "PBEsol": 6.69, "RPBE": 6.2, "optB86b-vdW": 6.39}, "agreement": "r²SCAN, PBEsol, RPBE and optB86b-vdW put it from 6.20 to 6.69 eV, a spread of 8% of r²SCAN's value.", "in r²SCAN": {"form": "The guest is on a site of B, 0.04 Å from its centre. Empty or shared site: B (1.8 Å from the guest). An atom of B (2.1 Å from the guest) lies off the sites, 1.55 Å from an atom of B. An atom of B (2.1 Å from the guest) lies off the sites, 1.55 Å from an atom of B.", "guest's nearest atoms' distances, Å": {"B": [2.0, 2.0, 2.05, 2.05]}, "guest's moment, μB": 0.0, "relaxation volume, Å³": 25.1, "atoms around the guest (x y z from it, Å)": "B -1.70 1.04 0.00; B 1.70 1.04 0.00; B 0.00 -1.90 0.78; B 0.00 -1.90 -0.78; Nb 0.00 1.91 1.81; Nb 0.00 1.91 -1.82; Nb -1.65 -0.88 1.89; Nb 1.65 -0.88 1.89; Nb -1.65 -0.88 -1.89; Nb 1.65 -0.88 -1.89; B -1.44 -2.64 0.00; B 1.44 -2.64 0.00; B -3.12 0.04 0.00; B 3.12 0.04 0.00; B 1.57 2.76 0.00; B -1.57 2.76 0.00; B 0.00 0.04 3.37; B 0.00 0.04 -3.37", "strain energy of the fixed cell, eV": 0.33}}}, "notes_on_the_results": {"doubts": ["In r²SCAN this ideal crystal would gain by forming vacancies at any chemical potentials, so a real one probably differs from it, and nothing is given for an equilibrium."]}, "run_times": ["r²SCAN relaxation of the perfect supercell, in our DFT code (192 atoms): 84 s on 16 vCPUs (AMD EPYC).", "r²SCAN single points at the full cutoff, on the fine mesh with a search for lower electronic states, and on the coarse mesh, in our DFT code, 9 runs (192 to 193 atoms): 38 to 70 s each on one H100.", "single points in PBEsol, RPBE, optB86b-vdW, in our DFT code, 4 runs (192 to 193 atoms): 12 to 48 s each on one H100.", "relaxations of a reference crystal or molecule in each functional, in our DFT code, 8 runs (1 to 36 atoms): 7 to 83 s each on 8 vCPUs (AMD EPYC, AMD EPYC 9755, Intel Xeon 6975P-C).", "a search for single sites' forms with the learned potential PET-OMat-S 1.0, which only proposes structures, 2 runs (192 atoms): 92 to 96 s each on 4 vCPUs (Intel Xeon).", "r²SCAN relaxations of one site, in our DFT code, 2 runs (192 atoms): 349 to 493 s each on 8 vCPUs (AMD EPYC 9755).", "a search for forms and paths with the learned potential PET-OMat-S 1.0, which only proposes structures (193 atoms): 2,823 s on 8 vCPUs (AMD EPYC).", "a stretch of the search for the lowest path, which is many r²SCAN relaxations and elastic bands, in our DFT code, 2 runs (193 atoms): 998 to 2,592 s each on one H100.", "a search for forms and paths with the learned potential PET-MAD-S 1.6, which only proposes structures (193 atoms): 7,056 s on 8 vCPUs (AMD EPYC)."]}